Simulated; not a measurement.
{"formula": "CaCu3Al2", "space_group": "Cmmm", "property": "Bader charges", "method": {"name": "r²SCAN, with Bader's analysis of the density", "program": "our DFT code", "known_error": "In our tests on over 100 crystals, our DFT code's and VASP's mean charges of an element differed by 0.01 e in the median, and by about 0.3 e at most, in perchlorates, where our DFT code's match a calculation with all the electrons."}, "notes": ["Sites are numbered by element in the order of the structure's list, and are given only where an element's atoms differ by 0.05 e or more.", "A Bader charge is not an oxidation state: in a salt it's usually smaller, and in an alloy it also counts how the atoms share the space.", "Our own script averages the atoms' charges, and gives any maximum of the density on a bond between two like atoms of a non-metal or metalloid to those atoms.", "Electrons between the atoms, as in an electride, count as an atom's unless the density has a maximum there."], "caution": "The crystal's structure or ground state is in some doubt; see the notes after the results.", "structure": {"cell": {"a": 5.261, "b": 8.933, "c": 4.099}, "sites": [["Ca", "2a", 0, 0, 0], ["Cu", "2c", 0.5, 0, 0.5], ["Cu", "4i", 0, 0.335, 0], ["Al", "4f", 0.25, 0.25, 0.5]], "relaxed_in": "r²SCAN", "starting_structure": "a guess, made by putting other elements into another crystal's structure, and relaxing or resizing it with learned potentials"}, "values": {"mean_charges_e": {"Ca": 1.37, "Cu": -1.0, "Al": 0.81}, "charges_of_unlike_sites_e": {"Cu1": -0.84, "Cu2": -1.07}, "mean_basin_volumes_Å3": {"Ca": 13.3, "Cu": 18.6, "Al": 13.6}}, "ground_state": {"method": "r²SCAN", "program": "our DFT code", "energy_above_hull_meV_per_atom": 12, "magnetic_order": "none"}, "notes_on_the_results": {"notes": ["The remaining notes are on the crystal's structure and ground state.", "Learned potentials relaxed some other structures of this formula and put them higher, and DFT didn't calculate them, so one may still be lower."]}, "run_times": {"this_property": ["Our DFT code, r²SCAN single point with Bader charges (6 atoms, 864 k-points): 18 s on 4 vCPUs (AMD EPYC)."]}}